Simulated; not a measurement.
{"title": "Diffusion of Mo through Ta₄N₅, as an interstitial", "series": ["Guests in Ta₄N₅, between the sites", "Mo in conducting nitrides, between the sites"], "method": "Plane-wave PAW DFT in our DFT code, in a neutral periodic cell of the ideal crystal, of fixed size, at 0 K, with no zero-point energy or spin–orbit coupling. The learned potentials PET-MAD-S 1.6 and PET-OMat-S 1.0 proposed starting structures, and give none of the values. r²SCAN relaxed them with quicker settings: a 2×2×2 k-mesh, a smearing of 0.2 eV, coarser grids, larger cores for a host's late metals, and plane waves that fade out around 390 eV. r²SCAN's energies are single points at those structures, on a 5×5×5 mesh (interpolated from a coarser one) with that cutoff at 510 eV and a search for lower electronic and magnetic states, and are extrapolated from a smearing of 0.1 eV to none. PBEsol, RPBE and optB86b-vdW gave single points on the coarse mesh, with spin only where r²SCAN has moments and with those structures stretched to each one's own lattice, and take r²SCAN's correction for the mesh. HSE06 did likewise at r²SCAN's lattice, for r²SCAN's lowest form and highest saddle alone, though a hybrid on so coarse a mesh is unreliable in a conductor. Tantalum has 13 valence electrons.", "search": "As the barrier was high, each potential first led a narrow search of its own. Since a low form had been set aside, a wider search let a displaced atom go about 6.2 Å from the guest, in place of 4.7. That one isn't kept. In the one that is, the potential found 35 forms and tried 200 paths between them. Over all the searches, r²SCAN made 60 relaxations, screened the saddles that could matter by single points, and made 21 climbing-image elastic bands, from bent starts. No saddle's vibrations were calculated. The search lets the guest push out a host atom that stays near, but adds no other defect to the ideal crystal. This is diffusion through the perfect lattice, while in a real film grain boundaries are often much faster.", "definitions": "The migration barrier is the highest saddle of the lowest path found on which the guest can travel without end, over the defect's lowest form. The highest saddle over the guest's own element is the solution energy plus the barrier. The guest comes from body-centred cubic Mo. A relaxation volume is by how much the defect would swell the crystal at a fixed shape (which the bulk modulus also assumes), and directions are on the conventional cell's three axes.", "known_errors": "Interstitials' barriers in compounds haven't been checked against measurements. In tests, a final mesh 1.6 times as dense moved 9 barriers by 0.01 eV on average (0.4% of their size, and 0.03 eV at most), and 21 vacancies' formation energies by 0.03 eV on average (1.4% of their size, and 0.13 eV at most). Cells of twice the size moved 14 barriers by 0.09 eV on average (3.0% of their size, and 0.39 eV at most), and 12 vacancies' formation energies by 0.07 eV on average (2.3% of their size, and 0.29 eV at most). VASP in our DFT code's place moved 7 barriers by 0.01 eV on average (0.3% of their size, and 0.02 eV at most), and 4 vacancies' formation energies by 0.01 eV on average (0.3% of their size, and 0.02 eV at most). The search can miss a lower path or form. Of 53 routes that a test searched again, twice as hard and with other potentials, 4 ended with a saddle or a resting form over 0.1 eV lower, and 2 with one that much higher, by up to 23% of the barrier. ", "host": {"name": "Ta₄N₅", "structure": "rock salt with ordered vacancies on a fifth of the metal sites", "space_group": "I4/m (87)", "r²SCAN lattice constants, Å": [6.864, 6.864, 4.267], "r²SCAN bulk modulus, GPa": 311, "supercell": "135 sites, at least 12.6 Å from their images", "formation energy, eV per atom": {"r²SCAN": -1.26, "PBEsol": -1.26, "RPBE": -0.89, "optB86b-vdW": -1.26}, "r²SCAN mean Bader charges, e": {"Ta": 2.19, "N": -1.75}, "r²SCAN chemical potentials, in eV from the pure elements'": {"Ta-rich": {"Ta": 0.0, "N": -2.27}, "N-rich (where Ta vacancies cost nothing)": {"Ta": -1.96, "N": -0.7}}}, "values": {"migration barrier, eV": {"r²SCAN": 4.83, "PBEsol": 5.34, "RPBE": 4.67, "optB86b-vdW": 5.08, "HSE06": 5.06}, "solution energy, eV": {"r²SCAN": 2.03, "PBEsol": 1.66, "RPBE": 2.24, "optB86b-vdW": 1.75}, "highest saddle over the guest's own element, eV": {"r²SCAN": 6.87, "PBEsol": 7.01, "RPBE": 6.9, "optB86b-vdW": 6.83}, "directions": "That barrier is for travel in all three dimensions.", "agreement": "r²SCAN, PBEsol, RPBE and optB86b-vdW put the migration barrier from 4.67 to 5.34 eV, a spread of 14% of r²SCAN's value."}, "rates": {"about": "Each is log₁₀ of a rate in s⁻¹, as ν exp(−E/kT) with that functional's energy. ν is 3.8 THz, the frequency in a sine-shaped well of the limiting hop's r²SCAN height, length and mass. That leaves out the entropy and the number of equivalent hops, which can add two or more decades, and an error of 0.1 eV is 0.75 decades at 400 °C.", "one interstitial's passages over the highest saddle": {"100 °C": {"r²SCAN": -52.7, "PBEsol": -59.6, "RPBE": -50.5, "optB86b-vdW": -56.0}, "400 °C": {"r²SCAN": -23.6, "PBEsol": -27.4, "RPBE": -22.4, "optB86b-vdW": -25.4}, "800 °C": {"r²SCAN": -10.1, "PBEsol": -12.5, "RPBE": -9.3, "optB86b-vdW": -11.3}}}, "the lowest form, in r²SCAN": {"form": "The guest lies off the sites, 1.97 Å from the nearest.", "guest's nearest atoms' distances, Å": {"N": [2.21, 2.21, 2.21, 2.21, 2.24, 2.27]}, "guest's Bader charge, e": 1.21, "guest's Bader volume, Å³": 12.0, "guest's moment, μB": 0.64, "relaxation volume, Å³": 6.0, "atoms around the guest (x y z from it, Å)": "N 2.11 -0.63 0.16; N -2.11 0.63 0.16; N 0.63 2.11 0.16; N -0.63 -2.11 0.16; N 0.00 0.00 -2.24; N 0.00 0.00 2.27; Ta 1.93 -0.74 -2.03; Ta 0.74 1.93 -2.03; Ta -0.74 -1.93 -2.03; Ta -1.93 0.74 -2.03; Ta 1.97 -0.75 2.37; Ta 0.75 1.97 2.37; Ta -0.75 -1.97 2.37; Ta -1.97 0.75 2.37; Ta 1.55 -2.80 0.17; Ta 2.80 1.55 0.17; Ta -1.55 2.80 0.17; Ta -2.80 -1.55 0.17"}, "the highest saddle, in r²SCAN": {"on a hop in which": "an atom of Ta moves 2.98 Å", "that atom's nearest atoms' distances, Å": {"N": [1.94, 1.96, 2.06, 2.13]}, "guest's nearest atoms' distances, Å": {"N": [2.12, 2.16, 2.18, 2.22, 2.27, 2.28], "Ta": [2.72]}, "guest's Bader charge, e": 1.17, "guest's Bader volume, Å³": 11.8, "guest's moment, μB": 0.0, "relaxation volume, Å³": 16.1, "atoms around the guest (x y z from it, Å)": "N -0.11 -0.36 -2.08; N 0.84 1.98 -0.22; N -2.12 0.43 -0.23; N 0.12 -0.16 2.21; N 2.13 -0.78 -0.16; N -0.50 -2.22 -0.16; Ta -1.81 0.59 1.95; Ta -1.21 2.47 -0.30; Ta 0.86 1.78 1.94; Ta 2.04 -0.89 1.94; Ta -0.65 -2.10 2.01; Ta -2.68 -1.70 -0.24; Ta -1.99 0.69 -2.42; Ta 2.92 1.41 -0.32; Ta -0.77 -2.31 -2.36; Ta 1.65 -2.96 -0.20; Ta 2.34 -1.15 -2.21; N -1.19 2.63 1.87"}, "path": {"about": "Energies here are r²SCAN's with the quicker settings, over form A, which is the lowest with the final ones. These hops can be repeated without end, and each round advances the guest by 2.13 Å along [0 0 1] on average.", "forms": {"A": {"energy, eV": 0.0, "form": "The guest lies off the sites, 1.97 Å from the nearest."}, "B": {"energy, eV": 1.07, "form": "The guest lies off the sites, 2.03 Å from the nearest. Empty or shared site: Ta (2.9 Å from the guest). An atom of Ta (4.5 Å from the guest) lies off the sites, 2.13 Å from an atom of N."}, "C": {"energy, eV": 0.2, "form": "The guest is on a site of Ta, 0.09 Å from its centre. An atom of Ta (2.7 Å from the guest) lies off the sites, 2.13 Å from an atom of N."}, "D": {"energy, eV": 1.02, "form": "The guest lies off the sites, 2.04 Å from the nearest. Empty or shared site: Ta (3.0 Å from the guest). An atom of Ta (5.1 Å from the guest) lies off the sites, 2.05 Å from an atom of N."}}, "hops": [{"from": "A", "to": "B", "in which": "an atom of Ta moves 2.98 Å", "top, eV": 4.73}, {"from": "B", "to": "C", "in which": "the guest moves 2.91 Å", "top, eV": 4.4}, {"from": "C", "to": "D", "in which": "the guest moves 3.01 Å", "top, eV": 4.72}, {"from": "D", "to": "A", "in which": "an atom of Ta moves 2.83 Å", "top, eV": 4.56}]}, "run_times": ["r²SCAN relaxation of the perfect supercell, in our DFT code (135 atoms): 188 s on 16 vCPUs (AMD EPYC).", "r²SCAN single points at the full cutoff, on the fine mesh with a search for lower electronic states, and on the coarse mesh, in our DFT code, 5 runs (135 to 136 atoms): 647 to 2,347 s each on 16 vCPUs (AMD EPYC, AMD EPYC 9755, Intel Xeon).", "single points in PBEsol, RPBE, optB86b-vdW, in our DFT code, 2 runs (135 to 136 atoms): 196 to 6,127 s each on 8 vCPUs (AMD EPYC, Intel Xeon).", "relaxations of a reference crystal or molecule in each functional, in our DFT code, 8 runs (1 to 9 atoms): 5 to 170 s each on 8 vCPUs (AMD EPYC).", "a search for forms and paths with the learned potential PET-MAD-S 1.6, which only proposes structures, 2 runs (136 atoms): 2,204 to 2,611 s each on 8 vCPUs (AMD EPYC).", "a stretch of the search for the lowest path, which is many r²SCAN relaxations and elastic bands, in our DFT code, 24 runs (136 atoms): 4 to 6,848 s each on 16 vCPUs (AMD EPYC, AMD EPYC 9755, Intel Xeon).", "a search for forms and paths with the learned potential PET-OMat-S 1.0, which only proposes structures (136 atoms): 2,511 s on 8 vCPUs (Intel Xeon).", "single points in HSE06, in our DFT code (136 atoms): 159 s on one H100."]}